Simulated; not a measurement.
{"formula": "Au13Ga5", "space_group": "Pm", "property": "orbital make-up of the electronic states", "method": {"name": "r²SCAN, with Löwdin's projections of the states", "program": "our DFT code", "known_error": "In our tests on 61 crystals, our DFT code and VASP agreed within 0.05 eV on a centre and 1 point on a share nine times in ten, but another choice of orbitals often changes a share by 10 to 60% of itself, and typically moves a centre by 0.1 eV, or by 0.3 for an early metal's d and 0.7 for a metal's p."}, "notes": ["Our DFT code projects the states on free atoms' orbitals, made orthogonal by Löwdin's method, and our own script averages over energy, so counts and shares are approximate.", "A shell's centre is the mean energy of the middle 80% of its filled states, over all its element's atoms, and its marks are the means around their 10% and 90% points. Its count includes its share of the bonds, so a formally empty shell has one too.", "Energies are from the Fermi level, and states are counted down to −12 eV, or −17 for Ga 4s and Ga 4p. A shell may have gaps between its marks, so its centre is a mean and needn't be a level. Weight in a distant band can pull a mark far out, and the centre too.", "Densities of states are of both spins, and are converged to about 5%, except beside narrow peaks and in dips. Those at the Fermi level are averaged over about 0.1 eV, so beside a steep edge they take in its tail.", "The rest of the states lies in shells that aren't named, such as most elements' outer s, or in no orbital, as between the atoms. Most metals' empty p shells aren't projected on, so their neighbours' counts and shares take in part of that weight.", "These states are calculated without spin–orbit coupling, which would split Au 5d."], "values": {"filled_shells": {"Au 5d": {"electrons_per_atom": 9.7, "centre_eV": -4.86, "lower_mark_eV": -6.7, "upper_mark_eV": -2.9}, "Ga 4s": {"electrons_per_atom": 1.3, "centre_eV": -6.93, "lower_mark_eV": -10.2, "upper_mark_eV": -1.2}, "Ga 4p": {"electrons_per_atom": 2.4, "centre_eV": -4.6, "lower_mark_eV": -8.4, "upper_mark_eV": -0.8}}, "states_at_the_fermi_level_per_eV_per_atom": 0.23, "mean_states_per_eV_per_atom_in_ranges_from_the_fermi_level": {"−1.5 to 0 eV": 0.29, "−0.3 to 0 eV": 0.23, "0 to 0.3 eV": 0.23, "0 to 1.5 eV": 0.28}, "shares_at_the_fermi_level_percent": {"Ga 4p": 32, "Au 5d": 23, "Ga 4s": 12, "the rest": 32}, "states_at_the_fermi_level_per_eV_per_atom_of_its_element": {"Au 5d": 0.076, "Ga 4s": 0.1, "Ga 4p": 0.27}}, "structure": {"cell": {"a": 7.809, "b": 2.938, "c": 13.36, "beta": 89.86}, "sites": [["Au", "1a", 0, 0, 0], ["Au", "1a", -0.0127, 0, 0.2862], ["Au", "1a", 0.0616, 0, 0.6374], ["Au", "1a", 0.4932, 0, 0.7796], ["Au", "1a", 0.489, 0, 0.4905], ["Au", "1a", 0.5564, 0, 0.141], ["Au", "1a", 0.8502, 0, 0.8084], ["Au", "1b", 0.1561, 0.5, 0.4495], ["Au", "1b", 0.172, 0.5, 0.8331], ["Au", "1b", 0.2288, 0.5, 0.1437], ["Au", "1b", 0.6427, 0.5, 0.9538], ["Au", "1b", 0.6571, 0.5, 0.3272], ["Au", "1b", 0.7265, 0.5, 0.6303], ["Ga", "1a", 0.3479, 0, 0.9724], ["Ga", "1a", 0.3435, 0, 0.3063], ["Ga", "1a", 0.8462, 0, 0.4734], ["Ga", "1b", 0.3467, 0.5, 0.6386], ["Ga", "1b", 0.8454, 0.5, 0.1377]], "relaxed_in": "r²SCAN", "starting_structure": "a guess, made by putting other elements into another crystal's structure, and relaxing or resizing it with learned potentials"}, "ground_state": {"method": "r²SCAN", "program": "our DFT code", "energy_above_hull_meV_per_atom": 59, "magnetic_order": "none"}, "notes_on_the_results": {"notes": ["Within 1.5 eV of the Fermi level the density of states, per eV and atom and averaged over about 0.1 eV, is highest (0.38) at the lower end of that range. Within 1.5 eV of the Fermi level it is lowest (0.23) at −0.05 eV."]}, "run_times": {"this_property": ["Our DFT code, r²SCAN single point with density of states (18 atoms, 180 k-points, 990-point k-mesh for the density of states): 4.7 min on 16 vCPUs (Intel Xeon)."]}}